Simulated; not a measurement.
{"formula": "Ac(OH)3", "space_group": "P6_3/m", "property": "elastic stiffness", "method": {"name": "r²SCAN, from the stresses under strains of about 1% with the atoms relaxed, at 0 K", "program": "dft", "known_error": "In our tests of r²SCAN on semiconductors and insulators without moments, the bulk modulus was typically 6% from the measured one (167 crystals), and the shear modulus 4%, mostly too high (57)."}, "notes": ["The constants are the independent ones, in Voigt's notation, with x along a and y in the plane of a and b.", "The first three moduli are a polycrystal's, as Hill's means of Reuss's and Voigt's bounds, and they give the sound speeds and the Debye temperature. The hydrostatic bulk modulus is a single crystal's, in the limit of zero pressure. The minimum conductivity is Cahill's estimate of what vibrations alone would carry in the same solid fully disordered, at high temperature, and isn't the crystal's.", "An elastically stable crystal can still have unstable vibrations.", "The values leave out spin–orbit coupling.", "The remaining notes are on the crystal's structure and ground state.", "The gap in r²SCAN is typically 20 to 30% too narrow, by our tests."], "structure": {"cell": {"a": 6.736, "c": 4.01}, "sites": [["Ac", "2c", "1/3", "2/3", 0.25], ["O", "6h", 0.3906, 0.0819, 0.25], ["H", "6h", 0.2755, 0.1267, 0.25]], "relaxed_in": "r²SCAN", "starting_structure": "a guess, made by putting other elements into another crystal's structure, and relaxing or resizing it with learned potentials"}, "values": {"bulk_modulus_GPa": 53.6, "shear_modulus_GPa": 18.6, "young_modulus_GPa": 50.0, "poisson_ratio": 0.34, "elastically_stable": true, "elastic_constants_GPa": {"C11": 74.4, "C12": 33.7, "C13": 38.2, "C33": 130, "C44": 12.2}, "density_g_per_cm3": 5.86, "hydrostatic_bulk_modulus_GPa": 51.7, "bulk_modulus_bounds_GPa": [51.7, 55.4], "shear_modulus_bounds_GPa": [17.1, 20.2], "universal_anisotropy_index": 0.98, "bulk_over_shear_modulus": 2.88, "young_moduli_along_x_y_z_GPa": [55.2, 55.2, 103], "linear_compressibilities_along_x_y_z_per_TPa": [8.24, 8.24, 2.86], "longitudinal_sound_speed_km_per_s": 3.66, "transverse_sound_speed_km_per_s": 1.78, "mean_sound_speed_km_per_s": 2.0, "debye_temperature_K": 266, "minimum_lattice_thermal_conductivity_W_per_m_K": 0.8}, "ground_state": {"method": "r²SCAN", "program": "dft", "energy_above_hull_meV_per_atom": 0, "magnetic_order": "none"}, "run_times": {"this_property": ["r²SCAN relaxation in a fixed cell for the elastic constants, 5 runs (14 atoms, 175 k-points): from 9 s (1 step) to 58 s (6 steps) on 16 vCPUs (Intel Xeon), summing to 2.4 min."]}}